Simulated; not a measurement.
{"formula": "Ag6GeO4(SeO4)", "space_group": "I4_1/amd", "property": "a calculation that gave no result", "of": {"calculation": "the Raman spectrum"}, "method": {"name": "the Raman spectrum, for the crystal as relaxed in r²SCAN", "program": "dft"}, "notes": ["The remaining notes are on the crystal's structure and ground state.", "r²SCAN puts Cu's and Ag's filled d levels too high, so such a compound's gap is typically 0.8 to 1.5 eV too narrow, and can close."], "structure": {"origin_choice": 2, "cell": {"a": 7.08, "c": 18.338}, "sites": [["Ag", "8e", 0, 0.25, 0.1104], ["Ag", "16f", 0.2047, 0, 0], ["Ge", "4a", 0, 0.75, 0.125], ["Se", "4b", 0, 0.25, 0.375], ["O", "16h", 0, 0.0455, 0.8201], ["O", "16h", 0, 0.0582, 0.4262]], "relaxed_in": "r²SCAN", "starting_structure": "a guess, made by putting other elements into another crystal's structure, and relaxing or resizing it with learned potentials"}, "ground_state": {"method": "r²SCAN", "program": "dft", "energy_above_hull_meV_per_atom": 0, "magnetic_order": "none"}, "notes_on_the_results": {"notes": ["It was stopped before it finished."]}, "run_times": {"this_calculation": ["r²SCAN DFPT Γ-point phonons with their ground state, unfinished (32 atoms, 200 k-points): 7.5 h on 16 vCPUs (Intel Xeon)."]}}